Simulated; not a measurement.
{"series": "Wet etching by water, helped by ethylenediamine, with 3 further water molecules: Si(GeH₃)–GeH₃, with H or OH on the centre", "what_changes": "the number of OH groups on the centre", "about": "These values are gathered from the members' own records, and the series may have further members that aren't given here. A pair of members is compared in the methods that have both. The methods disagree on it if two put it in opposite orders, each by more than any stated margin, and it's otherwise too close to tell if one is within that margin. Signs are counted likewise. A percentage is null where the mean size is within the margin. Agreement between methods doesn't show that they're right.", "quantities": [{"quantity": "the free-energy barrier at 25 °C, in kJ/mol, as the largest rise from the separate reactants, their complex or an intermediate", "methods_and_checks": ["Each cluster is a free molecule, whose name gives the bond that breaks after a dash, or as atoms 1 and 2 of its SMILES, and one step's rate isn't a film's etch rate. The functionals' values are def2-TZVPD single points by PySCF 2.15.1, in SMD water unless another continuum is named, on B3LYP-D4's structures, which a learned potential proposed, and with B3LYP-D4's vibrations. Any CCSD(T) is Psi4 1.11's DLPNO, with MP2's correction to the basis limit and ωB97M-V's solvation. The separate reactants are the cluster alone, and the etchant with its waters, each at 1 mol/L but for water, which is pure. Every method's barrier is along the path whose top is the lowest found by ωB97M-V, though it may start from a minimum beside that path, and every method's highest free energy is on that same path, which needn't be the lowest by the other methods. These calculations missed their check against measurements. ωB97M-V's barriers are 13 kJ/mol (17%) off on average for molecules in water, and order 49 of 53 clearly different pairs rightly, but its differences are about as far off as the measured ones are large. Against films' etch rates it's 27 kJ/mol (30%) off for Si, Ge and their compounds, and 44 (54%) too low for metals' oxides. It orders only 24 of 35 clear pairs of films rightly, and wrongly makes nitride faster than silica in dilute HF, and Ge slower than Si in H₂O₂.", "Water's own path also runs in such a bath, so a barrier above water's doesn't mean that this etchant slows the step."], "members": [{"member": "SiH₂(GeH₃)–GeH₃", "note": "Associative.", "ωB97M-V": 69.5, "PBE0-D3(BJ)": 67.7, "r²SCAN-D4": 66.2, "LC-ωPBE-D3(BJ)": 73.6, "ωB97M-V in C-PCM": 68.8}, {"member": "Si(GeH₃)(OH)₂–GeH₃", "note": "Associative.", "ωB97M-V": 39.6, "PBE0-D3(BJ)": 43.7, "r²SCAN-D4": 39.0, "LC-ωPBE-D3(BJ)": 46.5, "ωB97M-V in C-PCM": 32.4}], "agreement": {"margin": 4.0, "all methods": {"on_each_member's_sign": {"agree": 2, "disagree": 0}, "on_each_pair's_order": {"agree": 1, "disagree": 0}}, "PBE0-D3(BJ) against ωB97M-V": {"on_each_member's_sign": {"agree": 2, "disagree": 0}, "on_each_pair's_order": {"agree": 1, "disagree": 0}, "mean_difference": 1.15, "mean_absolute_difference_as_percent_of_the_mean_size": 5.4, "mean_absolute_difference_in_changes_between_members_as_percent_of_their_mean_size": 19.7}, "r²SCAN-D4 against ωB97M-V": {"on_each_member's_sign": {"agree": 2, "disagree": 0}, "on_each_pair's_order": {"agree": 1, "disagree": 0}, "mean_difference": -1.95, "mean_absolute_difference_as_percent_of_the_mean_size": 3.6, "mean_absolute_difference_in_changes_between_members_as_percent_of_their_mean_size": 9.0}, "LC-ωPBE-D3(BJ) against ωB97M-V": {"on_each_member's_sign": {"agree": 2, "disagree": 0}, "on_each_pair's_order": {"agree": 1, "disagree": 0}, "mean_difference": 5.5, "mean_absolute_difference_as_percent_of_the_mean_size": 10.1, "mean_absolute_difference_in_changes_between_members_as_percent_of_their_mean_size": 9.4}, "ωB97M-V in C-PCM against ωB97M-V": {"on_each_member's_sign": {"agree": 2, "disagree": 0}, "on_each_pair's_order": {"agree": 1, "disagree": 0}, "mean_difference": -3.95, "mean_absolute_difference_as_percent_of_the_mean_size": 7.2, "mean_absolute_difference_in_changes_between_members_as_percent_of_their_mean_size": 21.7}}}, {"quantity": "the path's highest free energy above the separate reactants at 25 °C, in kJ/mol", "methods_and_checks": ["Each cluster is a free molecule, whose name gives the bond that breaks after a dash, or as atoms 1 and 2 of its SMILES, and one step's rate isn't a film's etch rate. The functionals' values are def2-TZVPD single points by PySCF 2.15.1, in SMD water unless another continuum is named, on B3LYP-D4's structures, which a learned potential proposed, and with B3LYP-D4's vibrations. Any CCSD(T) is Psi4 1.11's DLPNO, with MP2's correction to the basis limit and ωB97M-V's solvation. The separate reactants are the cluster alone, and the etchant with its waters, each at 1 mol/L but for water, which is pure. Every method's barrier is along the path whose top is the lowest found by ωB97M-V, though it may start from a minimum beside that path, and every method's highest free energy is on that same path, which needn't be the lowest by the other methods. These calculations missed their check against measurements. ωB97M-V's barriers are 13 kJ/mol (17%) off on average for molecules in water, and order 49 of 53 clearly different pairs rightly, but its differences are about as far off as the measured ones are large. Against films' etch rates it's 27 kJ/mol (30%) off for Si, Ge and their compounds, and 44 (54%) too low for metals' oxides. It orders only 24 of 35 clear pairs of films rightly, and wrongly makes nitride faster than silica in dilute HF, and Ge slower than Si in H₂O₂.", "Water's own path also runs in such a bath, so a barrier above water's doesn't mean that this etchant slows the step."], "members": [{"member": "SiH₂(GeH₃)–GeH₃", "ωB97M-V": 69.5, "PBE0-D3(BJ)": 67.7, "r²SCAN-D4": 66.2, "LC-ωPBE-D3(BJ)": 73.6, "ωB97M-V in C-PCM": 68.8}, {"member": "Si(GeH₃)(OH)₂–GeH₃", "ωB97M-V": 39.6, "PBE0-D3(BJ)": 35.5, "r²SCAN-D4": 28.0, "LC-ωPBE-D3(BJ)": 42.4, "ωB97M-V in C-PCM": 32.4}], "agreement": {"margin": 4.0, "all methods": {"on_each_member's_sign": {"agree": 2, "disagree": 0}, "on_each_pair's_order": {"agree": 1, "disagree": 0}}, "PBE0-D3(BJ) against ωB97M-V": {"on_each_member's_sign": {"agree": 2, "disagree": 0}, "on_each_pair's_order": {"agree": 1, "disagree": 0}, "mean_difference": -2.95, "mean_absolute_difference_as_percent_of_the_mean_size": 5.4, "mean_absolute_difference_in_changes_between_members_as_percent_of_their_mean_size": 7.7}, "r²SCAN-D4 against ωB97M-V": {"on_each_member's_sign": {"agree": 2, "disagree": 0}, "on_each_pair's_order": {"agree": 1, "disagree": 0}, "mean_difference": -7.45, "mean_absolute_difference_as_percent_of_the_mean_size": 13.7, "mean_absolute_difference_in_changes_between_members_as_percent_of_their_mean_size": 27.8}, "LC-ωPBE-D3(BJ) against ωB97M-V": {"on_each_member's_sign": {"agree": 2, "disagree": 0}, "on_each_pair's_order": {"agree": 1, "disagree": 0}, "mean_difference": 3.45, "mean_absolute_difference_as_percent_of_the_mean_size": 6.3, "mean_absolute_difference_in_changes_between_members_as_percent_of_their_mean_size": 4.3}, "ωB97M-V in C-PCM against ωB97M-V": {"on_each_member's_sign": {"agree": 2, "disagree": 0}, "on_each_pair's_order": {"agree": 1, "disagree": 0}, "mean_difference": -3.95, "mean_absolute_difference_as_percent_of_the_mean_size": 7.2, "mean_absolute_difference_in_changes_between_members_as_percent_of_their_mean_size": 21.7}}}]}